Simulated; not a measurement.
{"title": "Ordered monolayers of R–COOH (R = phenyl) on bare AlN(10-10)", "method": "Plane-wave PAW DFT in VASP 6.6.1, at 0 K with no vibrations. rev-vdW-DF2 relaxed the structures, and r²SCAN+rVV10, optB88-vdW and BEEF-vdW are single points on those. The three vdW-DFs use VASP's recommended PAW datasets at 500 eV, and r²SCAN+rVV10 harder ones at 600 eV. The single points have real-space projectors, a dipole correction and on a metal a finer mesh of k-points than the relaxations. Smearing is Gaussian, of 0.15 eV on a metal and otherwise 0.03, and energies are extrapolated to none. At each density, rigid molecules with extended chains were packed from random starts, the learned potential PET-MAD-S with D3 relaxed and varied the best of those, and DFT relaxed the lowest few. The free molecule is the lowest of up to four conformers, with its chain extended. A second search on the potential began from the lowest arrangements of the heads and their protons that it had found with ethyl tails.", "known_errors": "This kind of calculation missed our marks against measured monolayers, each of which was compared at its measured density, or else at the one with the lowest energy per molecule. For 33 layers the change of work function was off by 0.5 to 0.6 eV (69 to 87%, by the functional), mostly too negative, which is about as poor as guessing one value. Only 8 of those were measured from a clean face, and there rev-vdW-DF2 was off by 0.4 eV (56%). The tilts of 22 were off by 23° (109%), mostly too large. The thicknesses of 13 were off by 18%, and the densities of 18 by 19%, both mostly too small. The energies are unchecked. A second, harder search of 55 random layers found a packing over 0.1 eV lower for 3 of them, by up to 0.3 eV (16%). It moved their changes of work function, which depend strongly on the packing, by about 0.14 eV (12%) on average, and by up to 1.6 eV. Finer k-points moved 16 layers' energies by at most 0.02 eV (0.3% on average). The layer is a perfect crystal with at most three molecules in its cell, on a flat face. So small a cell can space the heads unevenly, which overstates a layer's crowding. A real layer has disordered chains, domains and pinholes, and may rebuild the face, as thiolates do on Cu, Ag and Au by binding adatoms. The search started from the stated form of the head, with acidic protons free to move, so another form may be lower. No barrier to forming the layer, or to its falling apart, was calculated. The energies leave out the entropy that a gas loses on binding, and any solvent, so they don't by themselves say which density forms. ", "face": {"name": "bare AlN(10-10)", "made": "The slab was cut from the bulk crystal, with 4 bilayers and a bare, relaxed back. The lowest 2 are held. It keeps the lattice constants of r²SCAN+rVV10, and was relaxed again in each layer's own cell."}, "molecule": {"formula": "C₇H₆O₂", "smiles": "OC(=O)c1ccccc1", "R": "phenyl"}, "equation": "R–COOH → RCOO* + H*", "notation": "* marks what is on the face, and a negative energy is downhill from the clean face and the gas. The H* is on one of the face's anions. A tilt is from the face's normal, and the thickness runs from the clean face's highest atom to each molecule's highest, both other than H, and is averaged over the cell's molecules. The change of work function is that of the vacuum level over the face, against that under the slab. It leaves out band bending.", "layers": [{"molecules_per_nm²": 4.32, "area_per_molecule_Å²": 23.2, "molecules_in_the_cell": 2, "k_points": "2×3", "energy_of_the_equation_per_molecule_eV": {"rev-vdW-DF2": -4.3, "r²SCAN+rVV10": -4.58, "optB88-vdW": -4.58, "BEEF-vdW": -4.1}, "energy_per_area_in_rev-vdW-DF2_eV_per_nm²": -18.6, "change_of_work_function_eV": {"rev-vdW-DF2": -1.3, "r²SCAN+rVV10": -1.28, "optB88-vdW": -1.3, "BEEF-vdW": -1.18}, "tilt_of_each_tail_degrees": [18, 32], "thickness_Å": 6.4, "each_molecule's_bonds_to_the_face_Å": ["O–Al 1.84, O–Al 1.87", "O–Al 1.81"], "packings_relaxed_with_the_potential": 442, "DFT's_other_packings_above_it_eV_per_molecule": [0.04, 0.06]}, {"molecules_per_nm²": 3.24, "area_per_molecule_Å²": 30.9, "molecules_in_the_cell": 1, "k_points": "3×3", "energy_of_the_equation_per_molecule_eV": {"rev-vdW-DF2": -4.83, "r²SCAN+rVV10": -5.15, "optB88-vdW": -5.09, "BEEF-vdW": -4.58}, "energy_per_area_in_rev-vdW-DF2_eV_per_nm²": -15.6, "change_of_work_function_eV": {"rev-vdW-DF2": -1.76, "r²SCAN+rVV10": -1.78, "optB88-vdW": -1.77, "BEEF-vdW": -1.69}, "tilt_of_each_tail_degrees": [44], "thickness_Å": 5.3, "each_molecule's_bonds_to_the_face_Å": ["O–Al 1.86, O–Al 1.90"], "packings_relaxed_with_the_potential": 196, "DFT's_other_packings_above_it_eV_per_molecule": [0.02, 0.03]}, {"molecules_per_nm²": 2.59, "area_per_molecule_Å²": 38.6, "molecules_in_the_cell": 2, "k_points": "2×3", "energy_of_the_equation_per_molecule_eV": {"rev-vdW-DF2": -4.79, "r²SCAN+rVV10": -5.11, "optB88-vdW": -5.02, "BEEF-vdW": -4.54}, "energy_per_area_in_rev-vdW-DF2_eV_per_nm²": -12.4, "change_of_work_function_eV": {"rev-vdW-DF2": -1.62, "r²SCAN+rVV10": -1.63, "optB88-vdW": -1.63, "BEEF-vdW": -1.55}, "tilt_of_each_tail_degrees": [42, 48], "thickness_Å": 5.3, "each_molecule's_bonds_to_the_face_Å": ["O–Al 1.85, O–Al 1.90", "O–Al 1.86, O–Al 1.89"], "packings_relaxed_with_the_potential": 427, "DFT's_other_packings_above_it_eV_per_molecule": [0.03, 0.08]}], "between_the_densities": {"molecules_per_nm²_with_the_lowest_energy_per_molecule": {"rev-vdW-DF2": 3.24, "r²SCAN+rVV10": 3.24, "optB88-vdW": 3.24, "BEEF-vdW": 3.24}, "one_density_is_within_0.05_eV_of_the_lowest_in_every_method": true, "energy_of_each_added_molecule_eV": {"from 2.59 to 3.24 per nm²": {"rev-vdW-DF2": -5.0, "r²SCAN+rVV10": -5.3, "optB88-vdW": -5.3, "BEEF-vdW": -4.7}, "from 3.24 to 4.32 per nm²": {"rev-vdW-DF2": -2.7, "r²SCAN+rVV10": -2.9, "optB88-vdW": -3.1, "BEEF-vdW": -2.6}}, "note": "An added molecule's energy is a small difference between two layers, which magnifies their errors several times."}, "structure_of_one_layer": {"molecules_per_nm²": 4.32, "cell_Å": [[-7.818, 1.462, 0.0], [-0.395, -5.849, 0.0], [0.0, 0.0, 36.0]], "atoms_Å": ["Al -1.43 -0.61 1.20 held", "N -2.65 -4.92 1.00 held", "Al -1.56 -3.67 1.76 held", "N -2.45 -2.00 1.84 held", "Al -0.40 -5.83 3.68 held", "N -1.29 -4.17 3.64 held", "Al -0.20 -2.92 4.51 held", "N -1.09 -1.24 4.53 held", "Al -6.85 -3.65 6.35", "N -7.75 -1.97 6.33", "Al -1.57 -3.66 7.24", "N -2.47 -1.97 7.25", "Al -7.77 1.49 9.06", "N -1.29 -4.17 9.08", "Al -0.14 -2.94 9.90", "N -3.83 -2.73 9.91", "Al -6.91 -3.54 1.20 held", "N -7.73 -1.99 1.00 held", "Al -6.64 -0.75 1.76 held", "N -7.53 0.93 1.84 held", "Al -5.49 -2.90 3.68 held", "N -6.37 -1.24 3.64 held", "Al -5.28 0.00 4.51 held", "N -6.57 -4.17 4.53 held", "Al -4.11 -2.18 6.34", "N -5.00 -0.50 6.33", "Al -6.65 -0.71 7.21", "N -7.56 0.96 7.23", "Al -5.52 -2.93 9.05", "N -6.36 -1.24 8.99", "Al -5.37 0.09 9.90", "N -1.08 -1.29 9.89", "Al -4.17 -2.07 1.20 held", "N -4.99 -0.53 1.00 held", "Al -3.90 0.72 1.76 held", "N -5.19 -3.46 1.84 held", "Al -2.75 -1.44 3.68 held", "N -3.64 0.22 3.64 held", "Al -2.94 -4.38 4.51 held", "N -3.83 -2.71 4.53 held", "Al -1.38 -0.72 6.34", "N -2.67 -4.89 6.34", "Al -4.32 -5.11 7.25", "N -5.19 -3.43 7.24", "Al -2.76 -1.45 9.04", "N -3.65 0.21 9.09", "Al -2.94 -4.39 9.94", "N -6.57 -4.15 9.89", "O -7.45 -1.62 11.67", "C -6.34 -1.28 12.22", "O -5.41 -0.60 11.64", "C -6.13 -1.68 13.62", "C -6.76 -2.83 14.11", "C -6.55 -3.23 15.43", "C -5.75 -2.45 16.27", "C -5.13 -1.29 15.79", "C -5.30 -0.91 14.46", "H -7.38 -3.43 13.44", "H -7.02 -4.14 15.80", "H -5.60 -2.75 17.31", "H -4.50 -0.69 16.44", "H -4.81 -0.02 14.06", "O -3.25 -3.13 12.83", "C -2.84 -4.30 12.77", "O -2.65 -4.96 11.63", "C -2.50 -5.07 14.01", "C -2.71 -4.45 15.25", "C -2.38 -5.12 16.43", "C -1.84 -6.41 16.38", "C -1.63 -7.03 15.14", "C -1.97 -6.37 13.96", "H -3.13 -3.45 15.27", "H -2.54 -4.64 17.40", "H -1.57 -6.93 17.30", "H -1.22 -8.04 15.10", "H -1.84 -6.87 13.00", "H -1.23 -0.95 10.86", "H -3.94 -2.48 10.91"]}, "run_times": ["rev-vdW-DF2 relaxation of a molecule in VASP, with the learned potential PET-MAD-S choosing the steps (15 atoms): 346 s on 32 vCPUs (AMD EPYC).", "single points of a molecule in VASP, in rev-vdW-DF2, optB88-vdW, BEEF-vdW (15 atoms): 244 s on 32 vCPUs (AMD EPYC).", "single points of a molecule in VASP, in r²SCAN+rVV10 (15 atoms): 182 s on 32 vCPUs (AMD EPYC).", "search over packings with the learned potential PET-MAD-S and D3, 12 runs (70 to 110 atoms): 257 to 1,142 s each on 32 vCPUs (AMD EPYC, Intel Xeon).", "rev-vdW-DF2 relaxation in VASP, with the learned potential PET-MAD-S choosing the steps, 9 runs (78 to 110 atoms): 253 to 1,545 s each on 32 vCPUs (AMD EPYC, Intel Xeon).", "rev-vdW-DF2 relaxation in VASP, with the learned potential PET-MAD-S choosing the steps, 9 runs (32 to 48 atoms): 212 to 737 s each on 16 vCPUs (AMD EPYC, Intel Xeon).", "single points in VASP, in rev-vdW-DF2, optB88-vdW, BEEF-vdW, 3 runs (78 to 110 atoms): 208 to 659 s each on 32 vCPUs (AMD EPYC).", "single points in VASP, in r²SCAN+rVV10, 6 runs (32 to 110 atoms): 230 to 1,697 s each on 32 vCPUs (AMD EPYC, Intel Xeon).", "single points in VASP, in rev-vdW-DF2, with spin, 2 runs (78 to 110 atoms): 333 to 392 s each on 32 vCPUs (AMD EPYC).", "single points in VASP, in rev-vdW-DF2, optB88-vdW, BEEF-vdW, 3 runs (32 to 48 atoms): 305 to 445 s each on 16 vCPUs (AMD EPYC).", "search over packings with the learned potential PET-MAD-S and D3, 6 runs (43 to 47 atoms): 153 to 336 s each on 16 vCPUs (AMD EPYC, Intel Xeon).", "single points in VASP, in rev-vdW-DF2, with spin (47 atoms): 264 s on 16 vCPUs (AMD EPYC)."]}